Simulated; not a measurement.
{"series": "On the (100) face of a rock-salt oxide, Hacac hands one acac to a metal atom, while the rest of it bonds to an O atom", "what_changes": "the compound", "about": "These values are gathered from the members' own records, and the series may have further members that aren't given here. A pair of members is compared in the methods that have both. The methods disagree on it if two put it in opposite orders, each by more than any stated margin, and it's otherwise too close to tell if one is within that margin. Signs are counted likewise. A percentage is null where the mean size is within the margin. Agreement between methods doesn't show that they're right.", "quantities": [{"quantity": "the adsorption energy, in eV", "methods_and_checks": ["A model of a step in thermal atomic layer etching. Materials and reagents are varied systematically, so this pair needn't be a known or workable etch. A star marks what is bound to the surface. Each gas is the one written molecule, though some would condense or form dimers, as those of Al and Ga do strongly. Plane-wave PAW DFT on slabs in the DFT code, with no zero-point terms. A learned potential proposed the structures, r²SCAN+rVV10 converged them, and any other method is a single point on those. This sort of step hasn't been checked against measurements on surfaces. RPBE has no dispersion term, so can put a state that dispersion binds, as it does a large adsorbed molecule, far too high. The methods' agreement is therefore also counted without it. A search with twice the effort and another seed led DFT to a highest saddle or a product over 0.1 eV lower in 8 of 28 repeated cases (by up to 1.19 eV), and to another sort of outcome in 3. On bare oxides alone, it found a lower one in 4 of 7."], "members": [{"member": "MgO", "note": "O* + Hacac → O–H* + acac*. acac is acetylacetonate.", "r²SCAN+rVV10": -0.96, "HSE06-D3(BJ)": -1.07, "rev-vdW-DF2": -0.75, "RPBE": 0.22, "ωB97M-V": -0.97}, {"member": "NiO", "note": "O* + Hacac → O–H* + acac*. acac is acetylacetonate. HSE06-D3(BJ) is less sure here.", "r²SCAN+rVV10": -1.29, "HSE06-D3(BJ)": -1.08, "rev-vdW-DF2": -1.02, "RPBE": 0.33, "ωB97M-V": -1.16}], "agreement": {"margin": 0.03, "all methods but RPBE": {"on_each_member's_sign": {"agree": 2, "disagree": 0}, "on_each_pair's_order": {"agree": 0, "disagree": 0, "too_close_to_tell": 1}}, "all methods": {"on_each_member's_sign": {"agree": 0, "disagree": 2}, "on_each_pair's_order": {"agree": 0, "disagree": 1}}, "HSE06-D3(BJ) against r²SCAN+rVV10": {"on_each_member's_sign": {"agree": 2, "disagree": 0}, "on_each_pair's_order": {"agree": 0, "disagree": 0, "too_close_to_tell": 1}, "mean_difference": 0.05, "mean_absolute_difference_as_percent_of_the_mean_size": 14.2, "mean_absolute_difference_in_changes_between_members_as_percent_of_their_mean_size": 97.0}, "rev-vdW-DF2 against r²SCAN+rVV10": {"on_each_member's_sign": {"agree": 2, "disagree": 0}, "on_each_pair's_order": {"agree": 1, "disagree": 0}, "mean_difference": 0.24, "mean_absolute_difference_as_percent_of_the_mean_size": 21.3, "mean_absolute_difference_in_changes_between_members_as_percent_of_their_mean_size": 18.2}, "ωB97M-V against r²SCAN+rVV10": {"on_each_member's_sign": {"agree": 2, "disagree": 0}, "on_each_pair's_order": {"agree": 1, "disagree": 0}, "mean_difference": 0.06, "mean_absolute_difference_as_percent_of_the_mean_size": 6.2, "mean_absolute_difference_in_changes_between_members_as_percent_of_their_mean_size": 42.4}, "RPBE against r²SCAN+rVV10": {"on_each_member's_sign": {"agree": 0, "disagree": 2}, "on_each_pair's_order": {"agree": 0, "disagree": 1}, "mean_difference": 1.4, "mean_absolute_difference_as_percent_of_the_mean_size": 124.4, "mean_absolute_difference_in_changes_between_members_as_percent_of_their_mean_size": 133.3}}}, {"quantity": "the reaction energy, in eV", "methods_and_checks": ["A model of a step in thermal atomic layer etching. Materials and reagents are varied systematically, so this pair needn't be a known or workable etch. A star marks what is bound to the surface. Each gas is the one written molecule, though some would condense or form dimers, as those of Al and Ga do strongly. Plane-wave PAW DFT on slabs in the DFT code, with no zero-point terms. A learned potential proposed the structures, r²SCAN+rVV10 converged them, and any other method is a single point on those. This sort of step hasn't been checked against measurements on surfaces. RPBE has no dispersion term, so can put a state that dispersion binds, as it does a large adsorbed molecule, far too high. The methods' agreement is therefore also counted without it. A search with twice the effort and another seed led DFT to a highest saddle or a product over 0.1 eV lower in 8 of 28 repeated cases (by up to 1.19 eV), and to another sort of outcome in 3. On bare oxides alone, it found a lower one in 4 of 7."], "members": [{"member": "MgO", "note": "O* + Hacac → O–H* + acac*. acac is acetylacetonate.", "r²SCAN+rVV10": -1.43, "HSE06-D3(BJ)": -1.56, "rev-vdW-DF2": -1.09, "RPBE": -0.05, "ωB97M-V": -1.46}, {"member": "NiO", "note": "O* + Hacac → O–H* + acac*. acac is acetylacetonate. HSE06-D3(BJ) is less sure here.", "r²SCAN+rVV10": -1.41, "HSE06-D3(BJ)": -1.23, "rev-vdW-DF2": -0.95, "RPBE": 0.67, "ωB97M-V": -1.4}], "agreement": {"margin": 0.03, "all methods but RPBE": {"on_each_member's_sign": {"agree": 2, "disagree": 0}, "on_each_pair's_order": {"agree": 0, "disagree": 0, "too_close_to_tell": 1}}, "all methods": {"on_each_member's_sign": {"agree": 1, "disagree": 1}, "on_each_pair's_order": {"agree": 0, "disagree": 0, "too_close_to_tell": 1}}, "HSE06-D3(BJ) against r²SCAN+rVV10": {"on_each_member's_sign": {"agree": 2, "disagree": 0}, "on_each_pair's_order": {"agree": 0, "disagree": 0, "too_close_to_tell": 1}, "mean_difference": 0.025, "mean_absolute_difference_as_percent_of_the_mean_size": 10.9, "mean_absolute_difference_in_changes_between_members_as_percent_of_their_mean_size": null}, "rev-vdW-DF2 against r²SCAN+rVV10": {"on_each_member's_sign": {"agree": 2, "disagree": 0}, "on_each_pair's_order": {"agree": 0, "disagree": 0, "too_close_to_tell": 1}, "mean_difference": 0.4, "mean_absolute_difference_as_percent_of_the_mean_size": 28.2, "mean_absolute_difference_in_changes_between_members_as_percent_of_their_mean_size": null}, "ωB97M-V against r²SCAN+rVV10": {"on_each_member's_sign": {"agree": 2, "disagree": 0}, "on_each_pair's_order": {"agree": 0, "disagree": 0, "too_close_to_tell": 1}, "mean_difference": -0.01, "mean_absolute_difference_as_percent_of_the_mean_size": 1.4, "mean_absolute_difference_in_changes_between_members_as_percent_of_their_mean_size": null}, "RPBE against r²SCAN+rVV10": {"on_each_member's_sign": {"agree": 1, "disagree": 1}, "on_each_pair's_order": {"agree": 0, "disagree": 0, "too_close_to_tell": 1}, "mean_difference": 1.73, "mean_absolute_difference_as_percent_of_the_mean_size": 121.8, "mean_absolute_difference_in_changes_between_members_as_percent_of_their_mean_size": null}}}]}